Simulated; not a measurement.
{"material": "P6₃/mmc CuS(0001) on Pmc2₁ AlInN₂(010) [wurtzite (10-10)]", "family": "metals on semiconductors and insulators", "design": {"substrate": "AlInN2", "film": "CuS", "fit": 1}, "method": "One abrupt interface between two stoichiometric slabs in vacuum, at 0 K, with the film strained to the substrate. Indices are on the axes of each space group's standard setting. Each crystal was relaxed beforehand in r²SCAN+rVV10 in VASP. The learned potential PET-MAD ranked its faces and endings, and with D3 chose the arrangement, and but for magnetic metals and some other magnets set the film's thinning and inner displacements and each slab's far face, which DFT holds as they are. r²SCAN+rVV10 in our DFT code (PAW, 480 eV, dipole correction) relaxed up to 6 Å on each side of the interface, and the same atoms of each slab alone, for up to three pairs of endings. The values are those of the pair whose joined cell has the lowest energy in that DFT, once their unlike far faces are allowed for. The joined cells have the same atoms, and what one far face costs more than another is taken from single points of the same method, on slabs as wide as one repeat of the ending, which have those far faces, as the potential relaxed them, under the same top. Band edges are those of the unstrained bulk crystals in HSE06, plus any spin–orbit shift, lined up by the atoms' potentials in each slab's middle, and followed to the interface along any field there. The spin–orbit shifts of AlInN₂ are from r²SCAN in VASP.", "check_against_measurements": {"summary": "The barriers were compared with published measurements on 249 pairs, whatever face was measured and with a pair's two barriers related by its measured gap, and were 0.45 eV off for electrons and 0.53 for holes (root mean square), with the largest misses on wide gaps. Their differences between two substrates under one metal beat predicting none, though for electrons only narrowly without the gaps of over 5 eV, but those between two metals on one substrate didn't: they were 0.44 eV off against 0.38, though 70% of those measured at 0.2 eV or more had the right sign. The works were compared with those of 62 pairs, mostly from liquid drops on ceramics or glass and then raised by 28% (the median by which the solid metals' calculated surface energies exceed their liquids' measured surface tensions), and were 0.76 J/m² too high on average, most of all on nitrides, SiC and diamond, and their differences were worse than predicting none (1.04 against 0.54 J/m²). The dipole is unchecked. Where two metals' barriers were calculated to differ by 0.65 eV or more, the measured difference was typically a third of that, so a ranking of metals is the calculation's, and may not hold in real contacts. The 25 electron barriers that were calculated at 0.6 eV or less, with 1.5 eV or more for holes, were 0.5 eV too low on average. About a fifth of the library was added after this comparison: most of its magnets, ordered alloys and semimetals, every crystal of over 24 atoms, and those with Pr, Nd or a noble gas. Eleven electron barriers with those metals, seven of them Cr's, were then 0.77 eV off, or 0.43 without Cr on BN, which was 2.2 eV too low. Three more were stopped unfinished.", "properties": {"electron barrier": {"bar": "missed, with an error in a change of substrate of 0.63 eV, against a bar of 0.40 and 1.31 for predicting no change", "least_change_taken_as_resolved": "0.65 eV"}, "hole barrier": {"bar": "missed, with an error in a change of substrate of 0.80 eV, against a bar of 0.40 and 1.71 for predicting no change", "least_change_taken_as_resolved": "0.8 eV"}}, "failed": {"a barrier's change between two metals on one substrate": "an error of 0.44 eV, against a bar of 0.40 and 0.38 for predicting no change", "work of separation": "an error in a change of 1.04 J/m², against a bar of 0.45 and 0.54 for predicting no change"}}, "known_limit": "Against measurements of liquid metals on crystals with a gap, this method's works of separation did worse than predicting no change. They are those of ideal, clean faces, and can be many times the measured ones, above all on diamond, SiC and nitrides.", "warnings": ["Under this face, AlInN₂'s ordered cell has planes with unlike shares of In and Al, where a random alloy's are alike. So its bare levels and the values belong to this ordering and ending, and needn't be the alloy's.", "AlInN₂ is a small ordered cell, which stands for a crystal whose mixed atoms are usually disordered. Its gap and band edges may differ from a random one's by a few tenths of an eV.", "Nothing tests how far the two crystals would react in time, or whether this interface could be grown. Other faces, endings or oxygen contents can give very different values."], "caution": "Some of these results are doubtful; see the notes after them.", "substrate": {"formula": "AlInN2", "space_group": "Pmc2_1", "lattice_lengths_A": [3.288, 5.762, 5.368], "face": "(010)", "cells_in_the_ending": 1, "outer_planes_before_relaxing": "InN, AlN at 1.0 Å, AlN at 2.7 Å", "on_the_relaxed_bare_face": "each element's outermost atom lies at a depth of 0.0 Å for N, 0.1 Å for In and 0.8 Å for Al", "hse06_gap_eV": 2.51, "r2scan_rvv10_gap_without_spin_orbit_coupling_eV": 1.75, "spin_orbit_coupling_included": true, "bare_ionisation_energy_eV": 6.04, "bare_electron_affinity_eV": 3.53}, "film": {"formula": "CuS", "space_group": "P6_3/mmc", "lattice_lengths_A": [3.755, 3.755, 16.253], "face": "(0001)", "cells_in_the_ending": 1, "outer_planes_before_relaxing": "CuS, Cu at 2.3 Å", "on_the_relaxed_bare_face": "each element's outermost atom lies at a depth of 0.0 Å for Cu and 0.0 Å for S", "note": "The lattice lengths are the unstrained crystal's, and the bare levels the strained film's.", "bare_work_function_eV": 5.45}, "fit": "3 cells of CuS(0001) on 2 of AlInN₂(010), with [01-10] along [10-1], in 35.3 Å² and 100 atoms; the film is strained by +1.1% and −4.7% in the plane and +0.9% along its normal", "values": {"electron_barrier_eV": 1.08, "hole_barrier_eV": 1.44, "work_of_separation_J_per_m2": 1.46, "shortest_distance_across_A": 2.01, "interface_dipole_eV": 0.85}, "standard_errors": {}, "definitions": {"electron_barrier_eV": "The substrate's conduction edge less the Fermi level.", "hole_barrier_eV": "The Fermi level less the substrate's valence edge.", "work_of_separation_J_per_m2": "The energy to part the interface into two relaxed slabs, with the film still strained.", "shortest_distance_across_A": "The shortest distance between an atom of the substrate and one of the film.", "interface_dipole_eV": "How far joining raises the film's levels against the substrate's, from where a common vacuum level puts them."}, "search": ["the learned potential PET-MAD, with D3's dispersion, relaxed 32 placings of 2 pairs of endings, and has a work of separation of 1.52 J/m² for this one", "AlInN₂ ends, before relaxing and in one cell of its face, in InN, AlN at 1.0 Å, AlN at 2.7 Å", "CuS ends, before relaxing and in one cell of its face, in CuS, Cu at 2.3 Å", "AlInN₂'s indices are on its ordered cell's axes, and its (010) is the (10-10) face of its parent wurtzite"], "other_endings": ["in the same DFT with CuS ending in Cu, S at 0.7 Å, S at 2.8 Å, which ranks 0.42 J/m² behind: electron barrier 0.43 eV, hole barrier 2.08 eV, dipole −0.32 eV and work of separation 1.74 J/m², with a bare work function of 3.64 eV for CuS and Cu–N nearest across (its joined cell's furthest atom, of Cu, moved 0.60 Å)"], "bonding": "shortest distance across 2.01 Å (Cu–N, the film's atom first); contacts within 1.17 times their covalent radii and 0.7 Å of both atoms' shortest: Cu–N 5.7 per nm² at 2.01 Å, Cu–In 5.7 per nm² at 2.66–2.67 Å", "structure": {"cell_A": [[3.288, 5.368, 0.0], [-3.288, 5.368, 0.0], [0.0, 0.0, 50.4]], "symbols": "In N Al N N Al N In In N Al N N Al N In In N Al N N Al N In In N Al N N Al N In In N Al N N Al N In In N Al N N Al N In In N Al N N Al N In In N Al N N Al N In Cu S S Cu Cu S Cu S S Cu Cu S Cu S S Cu Cu S Cu S S Cu Cu S Cu S S Cu Cu S Cu S S Cu Cu S", "substrate_atoms": 64, "positions_from_the_learned_potential_A": [[-0.0, 5.17, 6.8], [-0.0, 3.13, 6.65], [-1.64, 8.03, 7.43], [-1.65, 6.15, 7.67], [1.64, 3.48, 9.19], [1.64, 5.35, 9.41], [-0.0, 0.51, 10.22], [-0.0, 2.69, 10.29], [-0.0, 5.36, 12.32], [0.0, 3.18, 12.4], [-1.64, 8.04, 13.26], [-1.64, 6.16, 13.42], [1.64, 3.48, 14.96], [1.64, 5.36, 15.11], [0.0, 0.5, 15.97], [-0.0, 2.68, 16.05], [-0.0, 5.36, 18.08], [0.0, 3.18, 18.16], [-1.64, 8.04, 19.02], [-1.64, 6.16, 19.18], [1.64, 3.48, 20.72], [1.64, 5.36, 20.87], [0.0, 0.5, 21.74], [-0.0, 2.68, 21.82], [0.0, 5.37, 23.83], [0.0, 3.2, 23.9], [1.63, 2.67, 24.76], [-1.64, 6.16, 24.92], [1.58, 3.49, 26.46], [1.62, 5.37, 26.64], [0.01, 0.42, 27.46], [0.01, 2.57, 27.58], [-0.0, 10.54, 6.8], [-0.0, 8.5, 6.65], [1.64, 8.03, 7.43], [1.64, 6.15, 7.67], [-1.65, 3.48, 9.19], [-1.64, 5.35, 9.41], [-0.0, 5.88, 10.22], [-0.0, 8.06, 10.29], [0.0, 10.73, 12.32], [-0.0, 8.55, 12.4], [1.64, 8.04, 13.26], [1.64, 6.16, 13.42], [-1.64, 3.48, 14.96], [-1.64, 5.36, 15.11], [0.0, 5.87, 15.97], [-0.0, 8.05, 16.05], [0.0, 10.73, 18.08], [-0.0, 8.55, 18.16], [1.64, 8.04, 19.02], [1.64, 6.16, 19.18], [-1.64, 3.48, 20.72], [-1.64, 5.36, 20.87], [0.0, 5.87, 21.74], [-0.0, 8.05, 21.82], [0.0, 10.73, 23.83], [0.0, 8.55, 23.93], [-1.63, 2.67, 24.76], [1.65, 6.16, 24.91], [-1.58, 3.48, 26.48], [-1.6, 5.37, 26.65], [0.01, 5.96, 27.44], [-0.0, 8.11, 27.44], [-1.21, 4.7, 43.75], [-2.38, 6.48, 43.5], [-2.39, 6.51, 41.32], [-0.26, 10.09, 40.6], [-1.32, 4.72, 38.29], [-0.16, 10.09, 38.29], [-0.22, 10.09, 35.96], [-2.36, 6.51, 35.23], [-2.34, 6.49, 33.14], [-1.2, 4.7, 32.37], [-0.11, 10.23, 29.22], [-1.33, 4.68, 30.16], [2.07, 6.49, 43.75], [0.91, 8.27, 43.5], [0.9, 8.3, 41.32], [-0.26, 6.51, 40.6], [1.97, 6.51, 38.29], [-0.16, 6.51, 38.29], [-0.22, 6.51, 35.96], [0.93, 8.3, 35.23], [0.92, 8.29, 33.15], [2.09, 6.51, 32.44], [0.01, 6.24, 29.43], [2.05, 6.51, 30.24], [-1.21, 8.27, 43.75], [0.91, 4.69, 43.5], [0.9, 4.72, 41.32], [-0.26, 2.93, 40.6], [-1.32, 8.3, 38.29], [-0.16, 2.93, 38.29], [-0.22, 2.93, 35.96], [0.93, 4.72, 35.23], [0.93, 4.72, 33.14], [-1.21, 8.3, 32.35], [0.02, 2.96, 30.18], [-1.07, 8.32, 30.05]], "relaxed_positions_A": [[-0.0, 5.17, 6.8], [-0.0, 3.13, 6.65], [-1.64, 8.03, 7.43], [-1.65, 6.15, 7.67], [1.64, 3.48, 9.19], [1.64, 5.35, 9.41], [-0.0, 0.51, 10.22], [-0.0, 2.69, 10.29], [0.0, 5.36, 12.32], [0.0, 3.18, 12.4], [-1.64, 8.04, 13.26], [-1.64, 6.16, 13.42], [1.64, 3.48, 14.96], [1.64, 5.36, 15.11], [0.0, 0.5, 15.97], [0.0, 2.68, 16.05], [0.0, 5.36, 18.08], [0.0, 3.18, 18.16], [-1.64, 8.04, 19.02], [-1.64, 6.16, 19.18], [1.64, 3.48, 20.72], [1.64, 5.36, 20.87], [0.0, 0.5, 21.74], [0.0, 2.68, 21.82], [0.01, 5.37, 23.84], [0.01, 3.19, 23.91], [1.63, 2.66, 24.77], [-1.64, 6.16, 24.93], [1.59, 3.48, 26.47], [1.63, 5.37, 26.65], [0.02, 0.42, 27.46], [0.02, 2.56, 27.59], [-0.0, 10.54, 6.8], [-0.0, 8.5, 6.65], [1.64, 8.03, 7.43], [1.64, 6.15, 7.67], [-1.65, 3.48, 9.19], [-1.64, 5.35, 9.41], [-0.0, 5.88, 10.22], [-0.0, 8.06, 10.29], [0.0, 10.73, 12.32], [0.0, 8.55, 12.4], [1.64, 8.04, 13.26], [1.64, 6.16, 13.42], [-1.64, 3.48, 14.96], [-1.64, 5.36, 15.11], [0.0, 5.87, 15.97], [0.0, 8.05, 16.05], [0.0, 10.73, 18.08], [0.0, 8.55, 18.16], [1.64, 8.04, 19.02], [1.64, 6.16, 19.18], [-1.64, 3.48, 20.72], [-1.64, 5.36, 20.87], [0.0, 5.87, 21.74], [0.0, 8.05, 21.82], [0.01, 10.73, 23.84], [0.01, 8.55, 23.94], [-1.62, 2.66, 24.77], [1.66, 6.16, 24.92], [-1.56, 3.48, 26.49], [-1.6, 5.37, 26.66], [0.01, 5.96, 27.44], [0.01, 8.11, 27.45], [-1.23, 4.7, 43.81], [-2.39, 6.49, 43.55], [-2.4, 6.52, 41.37], [-0.28, 10.1, 40.65], [-1.34, 4.73, 38.34], [-0.18, 10.1, 38.34], [-0.24, 10.1, 36.02], [-2.38, 6.52, 35.29], [-2.37, 6.52, 33.19], [-1.24, 4.73, 32.42], [-0.12, 10.21, 29.24], [-1.34, 4.72, 30.21], [2.06, 6.49, 43.81], [0.89, 8.28, 43.55], [0.89, 8.31, 41.37], [-0.28, 6.52, 40.65], [1.95, 6.52, 38.34], [-0.18, 6.52, 38.34], [-0.24, 6.52, 36.02], [0.91, 8.31, 35.29], [0.91, 8.31, 33.19], [2.06, 6.52, 32.48], [-0.03, 6.32, 29.42], [2.03, 6.5, 30.27], [-1.23, 8.28, 43.81], [0.89, 4.7, 43.55], [0.89, 4.73, 41.37], [-0.28, 2.94, 40.65], [-1.34, 8.31, 38.34], [-0.18, 2.94, 38.34], [-0.24, 2.94, 36.02], [0.91, 4.73, 35.29], [0.9, 4.73, 33.19], [-1.23, 8.31, 32.39], [-0.03, 2.96, 30.22], [-1.11, 8.32, 30.11]], "largest_force_eV_per_A": 0.018}, "notes_on_the_results": {"warnings": ["The comparison with measurements ranked the pairs of endings by their works of separation less the learned potential's costs of cutting their faces, and wasn't repeated with this ranking."]}, "run_times": ["structure search with the learned potential PET-MAD and D3 (100 atoms): 164 s on 16 vCPUs (AMD EPYC).", "r²SCAN+rVV10 potentials and edges of a bulk crystal in our DFT code (8 atoms): 5 s on 16 vCPUs (AMD EPYC).", "HSE06 band edges of a bulk crystal in our DFT code (8 atoms): 9 s on 16 vCPUs (AMD EPYC).", "r²SCAN+rVV10 relaxation of a slab in our DFT code, 5 runs (36 to 100 atoms): 70 to 615 s each on 16 vCPUs (Intel Xeon).", "r²SCAN+rVV10 single point of a slab in our DFT code, 5 runs (36 to 100 atoms): 39 to 286 s each on 16 vCPUs (Intel Xeon).", "r²SCAN+rVV10 single points of two or three slabs that differ in their far faces, for the ranking, in our DFT code (12 to 24 atoms): 185 s on 16 vCPUs (Intel Xeon).", "HSE06 band edges of AlInN₂, at listed points and over the zone, in our DFT code (8 atoms): 13 s on 16 vCPUs (Intel Xeon)."]}